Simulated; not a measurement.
{"series": "Wet etching by HO₂⁻, as an oxidant, with 3 further water molecules: MH with three M′H₃ groups, one of which leaves", "what_changes": "the elements M and M′", "about": "These values are gathered from the members' own records, and the series may have further members that aren't given here. A pair of members is compared in the methods that have both. The methods disagree on it if two put it in opposite orders, each by more than any stated margin, and it's otherwise too close to tell if one is within that margin. Signs are counted likewise. A percentage is null where the mean size is within the margin. Agreement between methods doesn't show that they're right.", "quantities": [{"quantity": "the free-energy barrier at 25 °C, in kJ/mol, as the largest rise from the separate reactants, their complex or an intermediate", "methods_and_checks": ["Each cluster is a free molecule, whose name gives the bond that breaks after a dash, or as atoms 1 and 2 of its SMILES, and one step's rate isn't a film's etch rate. The functionals' values are def2-TZVPD single points by PySCF 2.15.1, in SMD water unless another continuum is named, on B3LYP-D4's structures, which a learned potential proposed, and with B3LYP-D4's vibrations. Any CCSD(T) is Psi4 1.11's DLPNO, with MP2's correction to the basis limit and ωB97M-V's solvation. The separate reactants are the cluster alone, and the etchant with its waters, each at 1 mol/L but for water, which is pure. Every method's barrier is along the path whose top is the lowest found by ωB97M-V, though it may start from a minimum beside that path, and every method's highest free energy is on that same path, which needn't be the lowest by the other methods. These calculations missed their check against measurements. ωB97M-V's barriers are 13 kJ/mol (17%) off on average for molecules in water, and order 49 of 53 clearly different pairs rightly, but its differences are about as far off as the measured ones are large. Against films' etch rates it's 27 kJ/mol (30%) off for Si, Ge and their compounds, and 44 (54%) too low for metals' oxides. It orders only 24 of 35 clear pairs of films rightly, and wrongly makes nitride faster than silica in dilute HF, and Ge slower than Si in H₂O₂.", "In our oxidations by peroxides, ωB97M-V is on average 14 kJ/mol (about 12% of the barrier) above CCSD(T) at 100 highest saddles whose O–O is over 1.7 Å, by up to 49, but on average level with it at 292 shorter ones. So a barrier with a long O–O is probably too high, and its choice between two mechanisms with unlike O–O lengths is unreliable.", "The products' complex is the lowest oxidised form that was found, which may lie further steps beyond the last saddle."], "members": [{"member": "SiH(SiH₃)₂–SiH₃", "note": "Oxidation in several steps.", "ωB97M-V": 53.9, "PBE0-D3(BJ)": 49.8, "r²SCAN-D4": 42.6, "LC-ωPBE-D3(BJ)": 78.0, "CCSD(T)": 50.3, "ωB97M-V in C-PCM": 46.9}, {"member": "SiH(GeH₃)₂–GeH₃", "note": "Oxidation in several steps.", "ωB97M-V": 76.6, "PBE0-D3(BJ)": 66.6, "r²SCAN-D4": 47.1, "LC-ωPBE-D3(BJ)": 109.0, "ωB97M-V in C-PCM": 65.4}, {"member": "GeH(SiH₃)₂–SiH₃", "note": "Oxidation in several steps.", "ωB97M-V": 54.1, "r²SCAN-D4": 47.5, "LC-ωPBE-D3(BJ)": 97.7, "ωB97M-V in C-PCM": 50.7}, {"member": "GeH(GeH₃)₂–GeH₃", "note": "Oxidation in one step.", "ωB97M-V": 132.2, "PBE0-D3(BJ)": 122.7, "r²SCAN-D4": 93.2, "LC-ωPBE-D3(BJ)": 166.1, "ωB97M-V in C-PCM": 123.2}]}, {"quantity": "the path's highest free energy above the separate reactants at 25 °C, in kJ/mol", "methods_and_checks": ["Each cluster is a free molecule, whose name gives the bond that breaks after a dash, or as atoms 1 and 2 of its SMILES, and one step's rate isn't a film's etch rate. The functionals' values are def2-TZVPD single points by PySCF 2.15.1, in SMD water unless another continuum is named, on B3LYP-D4's structures, which a learned potential proposed, and with B3LYP-D4's vibrations. Any CCSD(T) is Psi4 1.11's DLPNO, with MP2's correction to the basis limit and ωB97M-V's solvation. The separate reactants are the cluster alone, and the etchant with its waters, each at 1 mol/L but for water, which is pure. Every method's barrier is along the path whose top is the lowest found by ωB97M-V, though it may start from a minimum beside that path, and every method's highest free energy is on that same path, which needn't be the lowest by the other methods. These calculations missed their check against measurements. ωB97M-V's barriers are 13 kJ/mol (17%) off on average for molecules in water, and order 49 of 53 clearly different pairs rightly, but its differences are about as far off as the measured ones are large. Against films' etch rates it's 27 kJ/mol (30%) off for Si, Ge and their compounds, and 44 (54%) too low for metals' oxides. It orders only 24 of 35 clear pairs of films rightly, and wrongly makes nitride faster than silica in dilute HF, and Ge slower than Si in H₂O₂.", "In our oxidations by peroxides, ωB97M-V is on average 14 kJ/mol (about 12% of the barrier) above CCSD(T) at 100 highest saddles whose O–O is over 1.7 Å, by up to 49, but on average level with it at 292 shorter ones. So a barrier with a long O–O is probably too high, and its choice between two mechanisms with unlike O–O lengths is unreliable.", "The products' complex is the lowest oxidised form that was found, which may lie further steps beyond the last saddle."], "members": [{"member": "SiH(SiH₃)₂–SiH₃", "ωB97M-V": 53.9, "PBE0-D3(BJ)": 49.8, "r²SCAN-D4": 42.6, "LC-ωPBE-D3(BJ)": 78.0, "CCSD(T)": 50.3, "ωB97M-V in C-PCM": 46.9}, {"member": "SiH(GeH₃)₂–GeH₃", "ωB97M-V": 76.6, "PBE0-D3(BJ)": 66.6, "r²SCAN-D4": 47.1, "LC-ωPBE-D3(BJ)": 109.0, "ωB97M-V in C-PCM": 65.4}, {"member": "GeH(SiH₃)₂–SiH₃", "ωB97M-V": 54.1, "r²SCAN-D4": 47.5, "LC-ωPBE-D3(BJ)": 97.7, "ωB97M-V in C-PCM": 50.7}, {"member": "GeH(GeH₃)₂–GeH₃", "ωB97M-V": 132.2, "PBE0-D3(BJ)": 122.7, "r²SCAN-D4": 93.2, "LC-ωPBE-D3(BJ)": 166.1, "ωB97M-V in C-PCM": 123.2}]}]}